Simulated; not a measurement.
{"title": "Diffusion of Mo through θ-TaN, as an interstitial", "series": ["Guests in θ-TaN, between the sites", "Mo in conducting nitrides, between the sites"], "method": "Plane-wave PAW DFT in our DFT code, in a neutral periodic cell of the ideal crystal, of fixed size, at 0 K, with no zero-point energy or spin–orbit coupling. The learned potential PET-OMat-S 1.0 proposed starting structures, and gives none of the values. r²SCAN relaxed them with quicker settings: a 2×2×2 k-mesh, a smearing of 0.2 eV, coarser grids, larger cores for a host's late metals, and plane waves that fade out around 390 eV. r²SCAN's energies are single points at those structures, on a 6×6×6 mesh (interpolated from a coarser one) with that cutoff at 510 eV and a search for lower electronic and magnetic states, and are extrapolated from a smearing of 0.1 eV to none. PBEsol, RPBE and optB86b-vdW gave single points on the coarse mesh, with spin only where r²SCAN has moments and with those structures stretched to each one's own lattice, and take r²SCAN's correction for the mesh. HSE06 did likewise at r²SCAN's lattice, for r²SCAN's lowest form and highest saddle alone, though a hybrid on so coarse a mesh is unreliable in a conductor. Tantalum has 13 valence electrons.", "search": "The potential found 21 forms and tried 135 paths between them. r²SCAN then made 26 relaxations, screened the saddles that could matter by single points, and made 12 climbing-image elastic bands, from bent starts. No saddle's vibrations were calculated. The search lets the guest push out a host atom that stays near, but adds no other defect to the ideal crystal. This is diffusion through the perfect lattice, while in a real film grain boundaries are often much faster.", "definitions": "The migration barrier is the highest saddle of the lowest path found on which the guest can travel without end, over the defect's lowest form. The highest saddle over the guest's own element is the solution energy plus the barrier. The guest comes from body-centred cubic Mo. A relaxation volume is by how much the defect would swell the crystal at a fixed shape (which the bulk modulus also assumes), and directions are on the conventional cell's three axes.", "known_errors": "Interstitials' barriers in compounds haven't been checked against measurements. In tests, a final mesh 1.6 times as dense moved 9 barriers by 0.01 eV on average (0.4% of their size, and 0.03 eV at most), and 21 vacancies' formation energies by 0.03 eV on average (1.4% of their size, and 0.13 eV at most). Cells of twice the size moved 14 barriers by 0.09 eV on average (3.0% of their size, and 0.39 eV at most), and 12 vacancies' formation energies by 0.07 eV on average (2.3% of their size, and 0.29 eV at most). VASP in our DFT code's place moved 7 barriers by 0.01 eV on average (0.3% of their size, and 0.02 eV at most), and 4 vacancies' formation energies by 0.01 eV on average (0.3% of their size, and 0.02 eV at most). The search can miss a lower path or form. Of 53 routes that a test searched again, twice as hard and with other potentials, 4 ended with a saddle or a resting form over 0.1 eV lower, and 2 with one that much higher, by up to 23% of the barrier. ", "doubts": ["Some of these results are doubtful; see the notes after them."], "host": {"name": "θ-TaN", "structure": "WC type", "space_group": "P-6m2 (187)", "r²SCAN lattice constants, Å": [2.936, 2.936, 2.885], "r²SCAN bulk modulus, GPa": 357, "supercell": "128 sites, at least 11.54 Å from their images", "formation energy, eV per atom": {"r²SCAN": -1.33, "PBEsol": -1.33, "RPBE": -0.94, "optB86b-vdW": -1.33}, "r²SCAN mean Bader charges, e": {"Ta": 1.66, "N": -1.66}, "r²SCAN chemical potentials, in eV from the pure elements'": {"Ta-rich": {"Ta": 0.0, "N": -2.65}, "N-rich": {"Ta": -2.65, "N": 0.0}}}, "values": {"migration barrier, eV": {"r²SCAN": 2.19, "PBEsol": 2.05, "RPBE": 2.26, "optB86b-vdW": 2.02, "HSE06": 2.26}, "solution energy, eV": {"r²SCAN": 13.78, "PBEsol": 13.39, "RPBE": 12.63, "optB86b-vdW": 13.24}, "highest saddle over the guest's own element, eV": {"r²SCAN": 15.97, "PBEsol": 15.44, "RPBE": 14.89, "optB86b-vdW": 15.26}, "directions": "That barrier is for travel within the (0 0 1) plane or any equivalent. No way in all three dimensions was established.", "agreement": "r²SCAN, PBEsol, RPBE and optB86b-vdW put the migration barrier from 2.02 to 2.26 eV, a spread of 11% of r²SCAN's value."}, "rates": {"about": "Each is log₁₀ of a rate in s⁻¹, as ν exp(−E/kT) with that functional's energy. ν is 8.2 THz, the frequency in a sine-shaped well of the limiting hop's r²SCAN height, length and mass. That leaves out the entropy and the number of equivalent hops, which can add two or more decades, and an error of 0.1 eV is 0.75 decades at 400 °C.", "one interstitial's passages over the highest saddle": {"100 °C": {"r²SCAN": -16.6, "PBEsol": -14.8, "RPBE": -17.6, "optB86b-vdW": -14.4}, "400 °C": {"r²SCAN": -3.5, "PBEsol": -2.5, "RPBE": -4.0, "optB86b-vdW": -2.2}, "800 °C": {"r²SCAN": 2.6, "PBEsol": 3.3, "RPBE": 2.3, "optB86b-vdW": 3.4}}}, "the lowest form, in r²SCAN": {"form": "The guest lies off the sites, 0.94 Å from the nearest. Empty or shared sites: Ta (0.9 Å from the guest), Ta (3.8 Å from the guest). An atom of Ta (2.3 Å from the guest) lies off the sites, 1.99 Å from an atom of N. An atom of Ta (4.7 Å from the guest) lies off the sites, 1.93 Å from an atom of N.", "guest's nearest atoms' distances, Å": {"N": [2.0, 2.02, 2.22], "Ta": [2.23, 2.34]}, "guest's Bader charge, e": 0.45, "guest's Bader volume, Å³": 13.5, "guest's moment, μB": 0.0, "relaxation volume, Å³": 29.0, "atoms around the guest (x y z from it, Å)": "N -1.79 -0.75 -0.49; N 1.82 -0.72 -0.53; N 0.03 2.12 -0.69; Ta 0.07 0.51 -2.17; Ta 0.03 0.30 2.32; Ta -1.50 -2.29 0.91; Ta 1.55 -2.28 0.88; N -1.72 -0.71 2.35; N 1.79 -0.73 2.33; Ta -2.96 0.24 0.92; Ta 3.02 0.24 0.89; N 0.02 -3.13 -0.55; N 0.03 2.28 2.33; Ta -1.42 2.81 0.86; Ta 1.48 2.82 0.86; Ta -1.48 -2.25 -1.96; Ta 1.52 -2.23 -1.99"}, "the highest saddle, in r²SCAN": {"on a hop in which": "the guest moves 1.25 Å", "guest's nearest atoms' distances, Å": {"N": [1.99, 1.99, 2.48], "Ta": [2.11, 2.12]}, "guest's Bader charge, e": 0.13, "guest's Bader volume, Å³": 13.0, "guest's moment, μB": 0.0, "relaxation volume, Å³": 25.1, "atoms around the guest (x y z from it, Å)": "N 1.94 -0.41 0.01; N -1.94 -0.41 0.01; Ta 0.00 1.03 -1.84; Ta 0.00 1.02 1.86; N 0.00 2.48 0.01; N 0.00 -2.69 0.01; Ta 1.55 -1.84 -1.44; Ta -1.55 -1.84 -1.44; Ta 1.55 -1.84 1.46; Ta -1.55 -1.84 1.46; N 1.51 -0.08 -2.96; N -1.51 -0.08 -2.96; N 1.51 -0.09 2.97; N -1.51 -0.09 2.97; Ta 2.95 0.74 -1.44; Ta -2.95 0.74 -1.44; Ta 2.95 0.74 1.45; Ta -2.95 0.74 1.45"}, "path": {"about": "Energies here are r²SCAN's with the quicker settings, over form A, which is the lowest with the final ones. These hops can be repeated without end, and each round advances the guest by 2.94 Å along [1 1 0] on average.", "forms": {"A": {"energy, eV": 0.0, "form": "The guest lies off the sites, 0.94 Å from the nearest. Empty or shared sites: Ta (0.9 Å from the guest), Ta (3.8 Å from the guest). An atom of Ta (2.3 Å from the guest) lies off the sites, 1.99 Å from an atom of N. An atom of Ta (4.7 Å from the guest) lies off the sites, 1.93 Å from an atom of N."}, "B": {"energy, eV": 0.54, "form": "The guest lies off the sites, 1.16 Å from the nearest. Empty or shared site: Ta (1.2 Å from the guest). An atom of Ta (2.2 Å from the guest) lies off the sites, 1.9 Å from an atom of N."}, "C": {"energy, eV": 0.04, "form": "The guest lies off the sites, 1.28 Å from the nearest."}}, "hops": [{"from": "A", "to": "B", "in which": "an atom of Ta moves 0.65 Å", "top, eV": 0.7}, {"from": "B", "to": "C", "in which": "the guest moves 1.25 Å", "top, eV": 2.14}, {"from": "C", "to": "C", "in which": "an atom of N moves 0.92 Å", "top, eV": 0.14}, {"from": "C", "to": "B", "in which": "the guest moves 1.25 Å", "top, eV": 2.14}, {"from": "B", "to": "A", "in which": "an atom of Ta moves 0.65 Å", "top, eV": 0.7}, {"from": "A", "to": "A", "in which": "the guest moves 0.53 Å and an atom of Ta moves 0.43 Å", "top, eV": 0.25}]}, "notes_on_the_results": {"doubts": ["The search stopped with hops still untried that might give a lower path."]}, "run_times": ["r²SCAN relaxation of the perfect supercell, in our DFT code (128 atoms): 56 s on 16 vCPUs (AMD EPYC).", "r²SCAN single points at the full cutoff, on the fine mesh with a search for lower electronic states, and on the coarse mesh, in our DFT code (128 atoms): 532 s on 16 vCPUs (AMD EPYC).", "single points in PBEsol, RPBE, optB86b-vdW, in our DFT code, 2 runs (128 to 129 atoms): 117 to 1,203 s each on 8 vCPUs (AMD EPYC, Intel Xeon).", "relaxations of a reference crystal or molecule in each functional, in our DFT code, 8 runs (1 to 2 atoms): 5 to 23 s each on 8 vCPUs (AMD EPYC).", "a search for forms and paths with the learned potential PET-OMat-S 1.0, which only proposes structures, 2 runs (129 atoms): 4,771 to 6,946 s each on 8 vCPUs (AMD EPYC).", "a stretch of the search for the lowest path, which is many r²SCAN relaxations and elastic bands, in our DFT code, 11 runs (129 atoms): 6 to 5,032 s each on 16 vCPUs (AMD EPYC, Intel Xeon).", "r²SCAN single points at the full cutoff, on the fine mesh with a search for lower electronic states, and on the coarse mesh, in our DFT code, 3 runs (129 atoms): 668 to 1,224 s each on 32 vCPUs (AMD EPYC 9755, Intel Xeon).", "single points in HSE06, in our DFT code (129 atoms): 4,271 s on 32 vCPUs (Intel Xeon)."]}